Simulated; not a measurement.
{"property": "how strain changes a point defect's energies", "host": "monoclinic ZrO2", "formula": "ZrO2", "defect": "Ti on a site of Zr paired with a vacancy of Zr", "symbol": "Ti_Zr–v_Zr", "method": "Plane-wave PAW DFT, in a supercell of 144 sites with one k-point away from Γ, Gaussian smearing of 0.01 eV and no symmetry, at 0 K and without vibrations, dispersion or spin–orbit coupling. Each charge starts from its own lowest site, structure and spin, which a search of many sites, rebonded shapes and random moves had found in r²SCAN and HSE06, without strain and with an older build. HSE06 relaxed the atoms to 0.005 eV/Å without strain, and to 0.01 at each strain of the series. DD-r²SCAN and r²SCAN each moved the atoms again, without strain. Each method has its own lattice and elastic constants, and its cutoff's middle is 510 eV in HSE06, 570 eV in DD-r²SCAN and 570 eV in r²SCAN. DD-r²SCAN is a dielectric-dependent global hybrid on r²SCAN, whose 20.6% of exact exchange is the inverse of r²SCAN's optical permittivity. Each relaxed cell was searched for lower electronic states. A strained one starts from the unstrained structure and magnetic order, so another form may come lower under strain. Dipoles come from the stress less the perfect supercell's, averaged over the defect's own symmetry. Charged formation energies have Kumagai and Oba's correction, with r²SCAN's static permittivity and its slope in the strain. Their dipoles take the band edge's own slope, in place of the program's estimated offset.", "known_error": "Against measurements, and as a share of their mean size, HSE06 missed the volumes of 12 dopants in Si, Ge, GaAs and diamond by 20% on average, the pressure shifts of 16 levels in Si, Ge, GaAs and InP by 19%, and the traceless dipoles of 6 defects in Si and diamond by 26%, with every clear sign right. Most of those levels' shifts are largely the band's own. No other host was checked, and so no oxide or nitride.", "definitions": "Strain and stress are positive in tension. The conventional cell's a lies along x and its b in the plane of x and y, and tensors are listed as xx, yy, zz, yz, xz and xy. The elastic dipole is minus the formation energy's slope in the strain, with the atoms' chemical potentials fixed. The relaxation volume is that energy's slope in the pressure, where 1 Å³ is 6.24 meV/GPa. It's the crystal's change of volume at a fixed number of sites. An atom's listed neighbours are only its nearest, and may leave out bonds that are over about a tenth longer. So these volumes and the series leave out the new site that a vacancy's atom may take elsewhere, which its formation volume and enthalpy would include. A charged defect's values depend on where its electrons go, and have the Fermi level tied to the valence band's top unless they name the conduction band. Where a strain splits either edge, dipoles and slopes take its mean, while the series takes the highest valence state and the lowest conduction one. Under biaxial strain the crystal is a film on the named plane with a free face, and under uniaxial stress a bar along the named direction with free sides, both by linear elasticity. The values hold only for the printed form and its copies under the host's symmetry. Any form on an unlike site or along an unlike bond wasn't strained, though it can lie close in energy and have slopes of the other sign.", "notes": ["By the search it can also take the charge -5, -2 and 0, at which it wasn't strained."], "host_crystal": {"space_group": "P2_1/c", "a_b_c_Å": {"HSE06": [5.15, 5.197, 5.323], "DD-r²SCAN": [5.135, 5.199, 5.305], "r²SCAN": [5.153, 5.225, 5.33]}, "β_in_HSE06_degrees": 99.6, "volume_per_atom_Å3": {"HSE06": 11.71, "DD-r²SCAN": 11.65, "r²SCAN": 11.8}, "bulk_modulus_GPa": {"HSE06": 203, "DD-r²SCAN": 185, "r²SCAN": 176}, "elastic_constants_in_HSE06_GPa": {"C11": 344, "C12": 177, "C13": 107, "C15": 45, "C22": 393, "C23": 170, "C25": -6, "C33": 293, "C35": 1, "C44": 87, "C46": -10, "C55": 92, "C66": 130}, "band_gap_eV": {"HSE06": 5.3, "DD-r²SCAN": 6.02, "r²SCAN": 4.15}, "gap_under_pressure_meV_per_GPa": {"HSE06": -3.6, "DD-r²SCAN": 1.9, "r²SCAN": 0.8}, "dipole_to_add_per_unit_charge_for_the_conduction_band_in_HSE06_eV": [0.1, 3.7, -3.5, 0.0, -2.1, 0.0]}, "states": [{"charge": -4, "net_spin_μB": 0, "structure_in_HSE06": {"point_group_within_0.1_Å": "1", "in_words": "One Ti has 1 O at 1.71 Å and 5 O at 1.90 to 2.28 Å, and lies 0.18 Å from a site of Zr, which in the perfect crystal has 7 neighbours at a mean 2.15 Å. A site of Zr, which in the perfect crystal has 7 neighbours at a mean 2.15 Å, is empty, with 7 O at 2.15 to 2.50 Å from its middle. The host's other largest moves are O by 0.41 Å and O by 0.34 Å.", "nearest_atoms_Å": ["Ti 1.39 1.33 -0.27", "O 0.63 0.06 0.58", "O -0.14 2.42 -0.50", "O 0.79 0.68 -2.06", "O 2.17 2.63 1.18", "O -0.18 -2.94 -0.49", "O 3.04 0.23 -1.08", "O 2.65 2.88 -1.39", "O -0.57 -2.02 2.31", "O -2.14 0.28 -1.29", "O -3.17 -2.55 1.41", "O -2.65 0.36 1.56", "O -2.68 -2.50 -1.52", "O 2.89 0.07 1.68"]}, "Bader_charges_and_volumes_in_HSE06": "Ti +2.36 e and 7.2 Å³; the perfect host's O -1.36 e and 12.7 Å³; the perfect host's Zr +2.73 e and 9.8 Å³", "elastic_dipole_eV": {"HSE06": [18.5, 1.7, -1.4, -2.2, 0.5, -3.2], "DD-r²SCAN": [20.3, 0.2, 3.6, -2.2, -0.5, -3.0], "r²SCAN": [18.4, -0.2, 2.3, -2.0, -0.5, -2.5]}, "relaxation_volume_Å3": {"HSE06": 5.4, "DD-r²SCAN": 9.5, "r²SCAN": 8.5}, "relaxation_volume_with_the_Fermi_level_at_the_conduction_band_Å3": {"HSE06": 7.7, "DD-r²SCAN": 8.2, "r²SCAN": 8.0}, "slopes_of_the_formation_energy": {"meV_per_%_of_biaxial_strain": {"(0 0 1)": {"HSE06": -214, "DD-r²SCAN": -169, "r²SCAN": -160}}, "meV_per_%_of_strain_under_uniaxial_stress": {"[1 0 0]": {"HSE06": -178, "DD-r²SCAN": -204, "r²SCAN": -186}}}}], "agreement_of_the_methods": "Each of the defect's volumes and slopes has 3 methods. Of the 4 that aren't close to zero, they agree on every sign, and their range is a median 19% of the largest size.", "series_in_HSE06": {"hydrostatic_pressure": {"volume_change_%": [-1.5, 0.0, 1.5], "pressure_GPa": [2.91, 0.0, -3.05], "band_gap_eV": [5.294, 5.296, 5.311], "charge_-4": {"change_in_formation_energy_meV": [126, 0, -90], "mean_distance_from_Ti_to_its_2_nearest_O_Å": [1.809, 1.805, 1.807], "mean_distance_from_an_empty_site_of_Zr_to_its_neighbours_Å": [2.357, 2.386, 2.414]}}, "biaxial_strain_on_(0 0 1)": {"strain_%": [-2.0, -1.0, 0.0, 1.0, 2.0], "stress_GPa": [-8.19, -4.09, 0.0, 3.97, 7.74], "volume_change_per_unit_strain": 1.05, "band_gap_eV": [5.553, 5.396, 5.296, 5.226, 5.17], "rise_of_the_valence_top_beyond_its_mean_slope_meV": [-42, -12, 0, -10, -36], "charge_-4": {"change_in_formation_energy_meV": [456, 226, 0, -204, -400], "mean_distance_from_Ti_to_its_2_nearest_O_Å": [1.795, 1.799, 1.805, 1.81, 1.816], "mean_distance_from_an_empty_site_of_Zr_to_its_neighbours_Å": [2.347, 2.366, 2.386, 2.406, 2.427]}}, "uniaxial_stress_along_[1 0 0]": {"strain_%": [-1.0, 0.0, 1.0], "stress_GPa": [-2.3, 0.0, 2.43], "volume_change_per_unit_strain": 0.47, "band_gap_eV": [5.296, 5.296, 5.285], "charge_-4": {"change_in_formation_energy_meV": [177, 0, -181], "mean_distance_from_Ti_to_its_2_nearest_O_Å": [1.804, 1.805, 1.806], "mean_distance_from_an_empty_site_of_Zr_to_its_neighbours_Å": [2.378, 2.386, 2.395]}}}, "run_times": ["HSE06 relaxation and search for lower states of the perfect supercell, in the DFT code (144 atoms): 37 s on one H200.", "HSE06 relaxation and search for lower states, in the DFT code (143 atoms): 36 s on one H100.", "HSE06 relaxations and searches for lower states under strain of the perfect supercell, in the DFT code, 2 runs (144 atoms): 54 to 107 s each on one H100.", "HSE06 relaxations and searches for lower states under strain of the perfect supercell, in the DFT code (144 atoms): 51 s on one H200.", "HSE06 relaxations and searches for lower states under strain, in the DFT code (143 atoms): 315 s on one H100.", "DD-r²SCAN relaxation and search for lower states of the perfect supercell, in the DFT code (144 atoms): 49 s on one H200.", "DD-r²SCAN relaxation and search for lower states, in the DFT code (143 atoms): 47 s on one H100.", "r²SCAN relaxation and search for lower states of the perfect supercell, in the DFT code (144 atoms): 147 s on 8 vCPUs (AMD EPYC).", "r²SCAN relaxation and search for lower states, in the DFT code (143 atoms): 845 s on 8 vCPUs (Intel Xeon)."]}